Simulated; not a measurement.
{"reaction": "TaH2Cp2I + HI → TaHCp2I2 + H2", "what": "Protolysis in the gas: the I of HI takes the place of H on Ta, and that leaves with its H.", "abbreviations": {"Cp": "cyclopentadienyl, C5H5"}, "about": "One reaction of two uncharged molecules in the gas. The first is a precursor for atomic layer or chemical vapour deposition, a fragment of one or the product of its earlier exchanges, and the other a co-reactant, etchant, by-product or radical that it may meet. Such reactions run where doses overlap, and are only analogues of those on a surface. The reaction was listed by rule, so the same pair may react faster in another way, and its molecules may never have been made. Each is taken as a monomer, though some, such as BH3 and many of Al's, dimerise. Formulas show which atoms are joined, and no multiple bonds.", "method": {"program": "PySCF 2.15.1, in Gaussian basis sets with density fitting. Elements beyond Kr have scalar-relativistic core potentials, and lighter ones no relativity.", "search": "The learned potential OrbMol-v2 searched each molecule's shapes, conformers and spins. It sought the path from random guesses with the bonds half made, and by drawing the free molecules together, and followed each saddle down on both sides. Isomers of one complex are taken to interconvert freely.", "structures": "The lowest few forms of each molecule and the lowest path's saddles were relaxed in ωB97X-D3(BJ), in def2-TZVP with def2-SVP on C and H. So were that path's intermediates, and the reactants' complex and the deepest one where the potential binds them by over 34 kJ/mol, in one whole spin. That functional also gave the harmonic vibrations (by finite differences), the dipoles, the Mayer bond orders and the Hirshfeld charges, whose free atoms are spherical, spin-restricted Hartree–Fock ones.", "energies": "Single points on those structures in def2-TZVPD, with no counterpoise correction. ωB97M-V is the main method, and each molecule has the spin that is lowest in it. Open shells are unrestricted, and so is a singlet saddle, pair's complex or molecule with a partly filled d shell, where ωB97X-D3(BJ) finds that lower. Those states were tested for stability only in that functional, from which the others start. The d⁰ molecules of Cr, Ru and Os were tested too, unless a doubt says otherwise, but are taken as open shells only where all four functionals prefer that by 8 kJ/mol or more, since exact exchange favours it. Other singlet molecules are restricted and untested. r²SCAN has no exact exchange, and usually puts barriers too low. Spin–orbit coupling is left out, but for the levels of free O, OH and halogen atoms, which are from separate first-order PBE0 runs in our DFT code.", "thermal_terms": "Ideal gases at 1 bar, of rigid rotors with unscaled harmonic vibrations, each in one conformer. The entropy of modes under about 100 cm⁻¹ is damped by Grimme's formula. All the methods share these terms.", "rates": "Transition-state theory from the free reactants over each saddle, with Eckart's tunnelling. That is in series with their meeting, as hard spheres 5 Å across, and with the products' parting, by detailed balance with such a meeting (or for a single product, with its falling apart at kT/h). They're forward rates, in the limit of high pressure, with any complex in a steady state. An error of 10 kJ/mol changes one eightfold at 300 °C. The shared entropies' error can be tenfold too, and isn't in the spread."}, "known_errors": ["Against measurements on small molecules, ωB97M-V missed three of our five marks. Its reaction enthalpies are off by 7 kJ/mol on average (8%) in 27 cases with no transition metal, which passed, and by 20 (24%) in 14 with one, which missed. Its 16 rates of abstraction are off threefold on average, which passed. Its 12 other rates are off twentyfold, and their changes between like cases by 106%, which missed. The worst are its only two of transition metals: Ti(NMe2)4 with NH3 is ten million times too slow, for no known reason, and Fe(CO)4 with H2, which changes spin, 20,000 times too fast. Its 20 activation energies are off by 7 kJ/mol (42%), which missed. In that order CCSD(T), which lacks that Ti case, is off by 6%, 16%, elevenfold, eightfold and 21%. Four more cases have no calculated rate. Nearly all the rates are of silanes and germanes, and none is of Mo, W, Ru, Rh or Ir, nor of an exchange between centres, a silylation, an addition to an oxo or a transfer of O.", "In 47 random cases with a rate, most of them small, a separate search from other random starts gave one over ten times higher in 1 (2%), by 300,000 times, and over ten times lower in 2.", "DFT refines only the potential's lowest saddle for a stage, unless that fails. "], "molecules": {"TaH2Cp2I": {"spin": "singlet", "reacting_bonds": ["Ta–H 1.74 Å, order 0.86"], "charges_e": ["Ta +0.31"], "dipole_D": 6.86, "symmetry_number": 2}, "HI": {"spin": "singlet", "reacting_bonds": ["H–I 1.61 Å, order 0.99"], "dipole_D": 0.51, "symmetry_number": 1}, "TaHCp2I2": {"search": "This form is from a further search, which made its ligands change places. It's 38 kJ/mol under the first search's in ωB97M-V, from which the path was sought.", "spin": "singlet", "reacting_bonds": ["Ta–I 2.83 Å, order 0.90"], "charges_e": ["Ta +0.35"], "dipole_D": 8.08, "symmetry_number": 1}, "H2": {"spin": "singlet", "reacting_bonds": ["H–H 0.76 Å, order 1.00"], "dipole_D": 0.0, "symmetry_number": 2}}, "reaction_enthalpy_at_298_K_kJ_mol": {"ωB97M-V": -68.0, "PW6B95-D3(BJ)": -80.1, "PBE0-D3(BJ)": -71.6, "r²SCAN-D4": -67.2, "range": "12.9 kJ/mol, 18% of their mean size", "signs": "agree"}, "of_which_zero_point_kJ_mol": -5.2, "ωB97M-V_reaction_free_energy_at_1_bar_kJ_mol": {"100 °C": -61.0, "200 °C": -59.1, "300 °C": -57.4, "400 °C": -55.7}, "paths": [{"whole_spin": "singlet", "tries": 208, "path": "The lowest found. A lower one may exist.", "stages": [{"saddle_between": "the reactants' complex and the products' complex, by descents on the potential, whose saddle is like this one", "imaginary_mode_cm-1": "251i", "enthalpy_over_the_free_reactants_at_298_K_kJ_mol": {"ωB97M-V": 28.8, "PW6B95-D3(BJ)": 17.7, "PBE0-D3(BJ)": 25.7, "r²SCAN-D4": 22.9, "range": "11.1 kJ/mol, 47% of their mean size", "signs": "agree"}, "of_which_zero_point_kJ_mol": 2.2, "entropy_at_298_K_J_mol_K": -133.3, "parting": ["Ta–H 2.82 Å, order 0.11", "H–I 2.70 Å, order 0.07"], "forming": ["Ta–I 4.50 Å, order 0.07", "H–H 0.78 Å, order 0.84"], "charge_on_the_first_reactants_atoms_e": 0.64, "structure_Å": "Ta 0.00 0.00 0.00; C -1.44 -1.17 -1.49; H -1.60 -0.82 -2.50; C -2.23 -0.82 -0.35; H -3.07 -0.14 -0.27; C -1.70 -1.51 0.76; H -2.08 -1.41 1.78; C -0.59 -2.29 0.32; H 0.03 -2.93 0.94; C -0.44 -2.09 -1.08; H 0.29 -2.57 -1.72; C 1.01 2.16 0.12; H 1.91 2.31 0.71; C 0.95 1.81 -1.25; H 1.81 1.66 -1.91; C -0.42 1.70 -1.61; H -0.79 1.45 -2.61; C -1.21 2.02 -0.47; H -2.30 2.03 -0.37; C -0.33 2.30 0.59; H -0.66 2.54 1.60; H 1.18 -0.47 -1.15; H -0.58 0.33 2.74; I 2.03 -0.65 1.63; I -3.78 1.44 1.96; H -1.31 0.59 2.65"}], "lowest_complexes_found": [{"what": "the products' complex", "enthalpy_over_the_free_reactants_at_298_K_kJ_mol": {"ωB97M-V": -70.5, "PW6B95-D3(BJ)": -84.4, "PBE0-D3(BJ)": -74.3, "r²SCAN-D4": -67.6, "range": "16.8 kJ/mol, 23% of their mean size", "signs": "agree"}, "entropy_at_298_K_J_mol_K": -102.1, "parting": ["Ta–H 4.77 Å, order 0.00", "H–I 3.45 Å, order 0.00"], "forming": ["Ta–I 2.83 Å, order 0.91", "H–H 0.76 Å, order 0.98"], "charge_on_the_first_reactants_atoms_e": 0.26}, {"what": "the reactants' complex", "enthalpy_over_the_free_reactants_at_298_K_kJ_mol": {"ωB97M-V": -26.6, "PW6B95-D3(BJ)": -30.8, "PBE0-D3(BJ)": -35.5, "r²SCAN-D4": -31.4, "range": "8.9 kJ/mol, 29% of their mean size", "signs": "agree"}, "entropy_at_298_K_J_mol_K": -123.1, "parting": ["Ta–H 1.74 Å, order 0.86", "H–I 1.64 Å, order 0.87"], "forming": ["Ta–I 4.84 Å, order 0.00", "H–H 2.50 Å, order 0.00"], "other_bonds_between_the_two": ["I–H 2.46 Å, order 0.12"], "charge_on_the_first_reactants_atoms_e": 0.09}]}], "rates": {"°C": [100, 200, 300, 400], "log10_rate_constant_cm3_per_molecule_and_s": {"ωB97M-V": [-17.5, -16.5, -15.8, -15.3], "PW6B95-D3(BJ)": [-15.9, -15.3, -14.8, -14.5], "PBE0-D3(BJ)": [-17.0, -16.1, -15.5, -15.1], "r²SCAN-D4": [-16.6, -15.8, -15.3, -14.9], "range": [1.6, 1.2, 1.0, 0.8]}, "ωB97M-V_log10_chance_per_collision": [-7.8, -6.9, -6.2, -5.8], "ωB97M-V_limited_at_300_°C_by": "a saddle", "ωB97M-V_tunnelling_factor_at_the_highest_saddle": [1.0, 1.0, 1.0, 1.0]}, "run_times": ["search over shapes, conformers and spins, with the learned potential OrbMol-v2, 4 runs (2 to 24 atoms): 7 to 146 s each on 4 vCPUs (AMD EPYC, Intel Xeon).", "ωB97X-D3(BJ) relaxations and vibrations, and single points in four functionals, in PySCF (24 atoms): 6,610 s on 8 vCPUs (AMD EPYC).", "ωB97X-D3(BJ) relaxations and vibrations, and single points in four functionals, in PySCF, 2 runs (2 atoms): 8 to 11 s each on 4 vCPUs (AMD EPYC).", "ωB97X-D3(BJ) relaxations and vibrations, and single points in four functionals, in PySCF, 2 runs (24 atoms): 5,414 to 9,590 s each on 16 vCPUs (AMD EPYC, Intel Xeon).", "search for a reaction's path, with the learned potential OrbMol-v2, 2 runs (26 atoms): 871 to 1,005 s each on 16 vCPUs (Intel Xeon).", "ωB97X-D3(BJ) saddle search and vibrations, and single points in four functionals, in PySCF (26 atoms): 3,169 s on 16 vCPUs (Intel Xeon).", "ωB97X-D3(BJ) relaxation of a complex, its vibrations, and single points in four functionals, in PySCF, 2 runs (26 atoms): 7,126 to 7,555 s each on 16 vCPUs (Intel Xeon).", "search for forms with the ligands in other places, with the learned potential OrbMol-v2 (24 atoms): 87 s on 4 vCPUs (AMD EPYC)."]}